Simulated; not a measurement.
{"series": "Adsorption of Cl on hydroxylated Al₂O₃", "what_changes": "its form and face", "about": "These values are gathered from the members' own records, and the series may have further members that aren't given here. A pair of members is compared in the methods that have both. The methods disagree on it if two put it in opposite orders, each by more than any stated margin, and it's otherwise too close to tell if one is within that margin. Signs are counted likewise. A percentage is null where the mean size is within the margin. Agreement between methods doesn't show that they're right.", "quantities": [{"quantity": "adsorption energy, in eV", "methods_and_checks": ["Plane-wave PAW DFT, with one adsorbate in a periodic slab's cell. A learned potential proposed the poses, r²SCAN+rVV10 relaxed the best, and the other functionals took its lowest structure, which they relaxed again on metals and left as it was elsewhere, so another form may be lower in them. Each value is for the lowest structure found in which the adsorbate stays whole, counted from the clean slab and the free adsorbate, and is negative for binding. A member that reacted in every start, or in effect in its lowest structure, is missing. Reactions weren't searched for and no barrier was calculated, so a member with no remark on a lower product may be only metastable too. Members can also differ in their cell, as each one's coverage shows, and unlike surfaces in their slab's thickness and in how fully they're ended."], "members": [{"member": "hydroxylated α-Al₂O₃(0001), with 15.3 bridging OH per nm²", "note": "0.7 per nm²; Cl partly bonded to the surface's O at 2.36 Å, hydrogen-bonded; its class is unchecked against measurements", "r²SCAN+rVV10": -1.1, "rev-vdW-DF2": -1.17, "RPBE-D3": -1.08, "HSE06-D3": -0.94, "ωB97M-V": -0.72}, {"member": "hydroxylated α-Al₂O₃(1-102), with 4.1 terminal OH and 4.1 bridging OH per nm²", "note": "0.8 per nm²; Cl bonded to the surface's Al at 2.37 Å; counted from a metastable form of the clean slab; its class is unchecked against measurements", "r²SCAN+rVV10": -1.43, "rev-vdW-DF2": -1.42, "RPBE-D3": -1.31, "HSE06-D3": -1.19, "ωB97M-V": -0.96}, {"member": "amorphous Al₂O₃ with 7.2 OH per nm²", "note": "0.9 per nm²; Cl partly bonded to the surface's O at 2.41 Å, with 1 O–H bond of the slab opened, reaching below the outermost atoms; counted from a metastable form of the clean slab; its class is unchecked against measurements", "r²SCAN+rVV10": -1.15, "rev-vdW-DF2": -1.12, "RPBE-D3": -1.03, "HSE06-D3": -0.97, "ωB97M-V": -0.83}], "agreement": {"margin": 0.05, "all methods": {"on_each_member's_sign": {"agree": 3, "disagree": 0}, "on_each_pair's_order": {"agree": 2, "disagree": 0, "too_close_to_tell": 1}}, "rev-vdW-DF2 against r²SCAN+rVV10": {"on_each_member's_sign": {"agree": 3, "disagree": 0}, "on_each_pair's_order": {"agree": 2, "disagree": 0, "too_close_to_tell": 1}, "mean_difference": -0.01, "mean_absolute_difference_as_percent_of_the_mean_size": 3.0, "mean_absolute_difference_in_changes_between_members_as_percent_of_their_mean_size": 30.3}, "RPBE-D3 against r²SCAN+rVV10": {"on_each_member's_sign": {"agree": 3, "disagree": 0}, "on_each_pair's_order": {"agree": 2, "disagree": 0, "too_close_to_tell": 1}, "mean_difference": 0.0867, "mean_absolute_difference_as_percent_of_the_mean_size": 7.1, "mean_absolute_difference_in_changes_between_members_as_percent_of_their_mean_size": 30.3}, "HSE06-D3 against r²SCAN+rVV10": {"on_each_member's_sign": {"agree": 3, "disagree": 0}, "on_each_pair's_order": {"agree": 2, "disagree": 0, "too_close_to_tell": 1}, "mean_difference": 0.193, "mean_absolute_difference_as_percent_of_the_mean_size": 15.8, "mean_absolute_difference_in_changes_between_members_as_percent_of_their_mean_size": 24.2}, "ωB97M-V against r²SCAN+rVV10": {"on_each_member's_sign": {"agree": 3, "disagree": 0}, "on_each_pair's_order": {"agree": 2, "disagree": 0, "too_close_to_tell": 1}, "mean_difference": 0.39, "mean_absolute_difference_as_percent_of_the_mean_size": 31.8, "mean_absolute_difference_in_changes_between_members_as_percent_of_their_mean_size": 45.5}}}]}